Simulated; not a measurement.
{"formula": "CsTlSeO3", "space_group": "P-3m1", "property": "Bader charges", "method": {"name": "r²SCAN, with Bader's analysis of the density", "program": "our DFT code", "known_error": "In our tests on over 100 crystals, our DFT code's and VASP's mean charges of an element differed by 0.01 e in the median, and by about 0.3 e at most, in perchlorates, where our DFT code's match a calculation with all the electrons."}, "notes": ["Sites are numbered by element in the order of the structure's list, and are given only where an element's atoms differ by 0.05 e or more.", "A Bader charge is not an oxidation state: in a salt it's usually smaller, and in an alloy it also counts how the atoms share the space.", "Our own script averages the atoms' charges, and gives any maximum of the density on a bond between two like atoms of a non-metal or metalloid to those atoms.", "The values leave out spin–orbit coupling.", "The remaining notes are on the crystal's structure and ground state.", "The gap in r²SCAN is typically 20 to 30% too narrow, by our tests.", "With spin–orbit coupling a gap in r²SCAN is usually too narrow, so it needn't be nearer the real one than the gap without."], "structure": {"cell": {"a": 6.397, "c": 7.539}, "sites": [["Cs", "2d", "1/3", "2/3", 0.1572], ["Tl", "1a", 0, 0, 0], ["Tl", "1b", 0, 0, 0.5], ["Se", "2d", "1/3", "2/3", 0.6685], ["O", "6i", 0.1941, 0.8059, 0.764]], "relaxed_in": "r²SCAN", "starting_structure": "a guess, made by putting other elements into another crystal's structure, and relaxing or resizing it with learned potentials"}, "values": {"mean_charges_e": {"Cs": 0.86, "Tl": 0.8, "Se": 1.92, "O": -1.19}, "charges_of_unlike_sites_e": {"Tl1": 0.83, "Tl2": 0.77}, "mean_basin_volumes_Å3": {"Cs": 34.7, "Tl": 29.1, "Se": 19.4, "O": 16.8}}, "ground_state": {"method": "r²SCAN", "program": "our DFT code", "energy_above_hull_meV_per_atom": 6, "magnetic_order": "none"}, "run_times": {"this_property": ["Our DFT code, r²SCAN single point with Bader charges (12 atoms, 144 k-points): 24 s on 4 vCPUs (Intel Xeon)."]}}